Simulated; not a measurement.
{"formula": "GdAg2O4", "space_group": "C2/c", "property": "band gap", "method": {"name": "HSE06, without phonons or spin–orbit coupling", "program": "dft", "known_error": "We have no test on such magnets, and in our tests on 44 magnetic insulators of 3d metals HSE06 missed the measured gap by 0.7 eV on average."}, "notes": ["Whether the gap is direct is judged in the zone of the magnetic cell, which is twice as large as the crystal's primitive cell and folds its bands.", "HSE06 with spin–orbit coupling isn't set up here for magnets.", "The remaining notes are on the crystal's structure and ground state.", "r²SCAN can choose the wrong magnetic order, or give one to a crystal that really has none."], "caution": "The crystal's structure or ground state is in some doubt; see the notes after the results.", "structure": {"cell": {"a": 8.245, "b": 10.126, "c": 5.911, "beta": 133.16}, "sites": [["Ag", "4a", 0, 0, 0], ["Ag", "4c", 0.25, 0.25, 0], ["Gd", "4e", 0, 0.3753, 0.25], ["O", "8f", 0.1663, 0.1832, 0.2274], ["O", "8f", 0.1882, 0.4282, 0.0812]], "relaxed_in": "r²SCAN", "starting_structure": "a guess, made by putting other elements into another crystal's structure, and relaxing or resizing it with learned potentials"}, "values": {"band_gap_eV": 1.64, "gap_type": "indirect", "least_direct_gap_eV": 1.73, "band_gap_with_spin_orbit_eV": null}, "ground_state": {"method": "r²SCAN", "program": "dft", "energy_above_hull_meV_per_atom": 0, "band_gap_eV": 0.5, "magnetic_order": "antiferromagnetic", "kind_of_order_is_decided_in_this_method": false}, "notes_on_the_results": {"notes": ["The remaining notes are on the crystal's structure and ground state.", "The magnetic order is undecided, since the lowest states are too close to rank with confidence.", "The gap depends on the order: in r²SCAN and on the same k-points, another state, with a net moment of 7.0 μB per formula unit, has a gap that is 0.08 eV narrower."]}, "run_times": {"this_property": ["HSE06 single point with band energies (28 atoms, 18 k-points, bands at 8 k-points, spin-polarised): 86 s on 16 vCPUs (Intel Xeon)."]}}